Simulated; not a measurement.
{"formula": "SbP3O9", "space_group": "C222_1", "property": "dielectric response", "method": {"name": "r²SCAN perturbation theory, at 0 K", "program": "dft", "known_error": "In our tests against measurements, in r²SCAN, electronic permittivities of main-group and closed-shell compounds were typically 4% too high (65 crystals)."}, "notes": ["The indices and the reflectance, at normal incidence, hold well below the gap and above the vibrations, and the polarisability is by Clausius and Mossotti's relation. A single permittivity is a mean over directions, and the single index and the reflectance follow from the mean electronic permittivity. The principal indices are listed lowest first, and the birefringence is their spread.", "Tensors have x along a and y in the plane of a and b, and a Born tensor is that of the atom at its site's listed position, with a row for each direction of the field. An element's sites are numbered in the structure's order.", "The listed frequencies are harmonic, at Γ and transverse, with each degenerate set given once. Stability away from Γ wasn't calculated.", "The values leave out spin–orbit coupling.", "The remaining notes are on the crystal's structure and ground state.", "The gap in r²SCAN is typically 20 to 30% too narrow, by our tests.", "With spin–orbit coupling a gap in r²SCAN is usually too narrow, so it needn't be nearer the real one than the gap without."], "caution": "Some of these results are doubtful; see the notes after them.", "structure": {"cell": {"a": 8.684, "b": 11.261, "c": 7.062}, "sites": [["Sb", "4a", 0.1589, 0, 0], ["P", "4a", 0.7316, 0, 0], ["P", "8c", 0.0174, 0.325, 0.4577], ["O", "4b", 0, 0.3778, 0.25], ["O", "8c", 0.0056, 0.1964, 0.0303], ["O", "8c", 0.119, 0.3942, 0.94], ["O", "8c", 0.1674, 0.3747, 0.5334], ["O", "8c", 0.1819, 0.0279, 0.6777]], "relaxed_in": "r²SCAN", "starting_structure": "a guess, made by putting other elements into another crystal's structure, and relaxing or resizing it with learned potentials"}, "values": {"static_permittivity": null, "electronic_permittivity": 3.0, "ionic_permittivity": null, "refractive_index": 1.73, "principal_refractive_indices": [1.714, 1.738, 1.739], "birefringence": 0.025, "reflectance_below_the_gap": 0.072, "electronic_polarisability_Å3_per_formula_unit": 16.5, "static_permittivity_tensor": null, "electronic_permittivity_tensor": [[2.94, 0, 0], [0, 3.02, 0], [0, 0, 3.03]], "born_charges_e": [{"site": "Sb", "mean": 4.89, "tensor": [[4.72, 0, 0], [0, 4.83, 0.2], [0, -0.32, 5.11]]}, {"site": "P1", "mean": 3.85, "tensor": [[4.03, 0, 0], [0, 3.4, 0.29], [0, -0.98, 4.13]]}, {"site": "P2", "mean": 3.73, "tensor": [[3.73, 0.16, 0.18], [0.15, 3.93, 0.64], [0.2, -0.32, 3.54]]}, {"site": "O1", "mean": -1.77, "tensor": [[-0.92, 0, -0.1], [0, -1.26, 0], [-0.22, 0, -3.13]]}, {"site": "O2", "mean": -1.62, "tensor": [[-1.26, 0.64, 0], [0.56, -2.71, -0.05], [0.04, -0.26, -0.9]]}, {"site": "O3", "mean": -1.73, "tensor": [[-2.1, -1.03, 0.17], [-1.0, -1.91, 0.12], [0.21, 0.25, -1.18]]}, {"site": "O4", "mean": -1.92, "tensor": [[-2.8, -1.17, -0.34], [-1.39, -1.93, -0.21], [-0.35, -0.16, -1.02]]}, {"site": "O5", "mean": -1.94, "tensor": [[-1.48, 0.04, 0.48], [0.02, -0.86, 0.03], [0.7, -0.21, -3.49]]}], "infrared_active_frequencies_cm-1": [22, 33, 44, 54, 79, 84, 96, 111, 133, 141, 145, 160, 162, 175, 177, 182, 224, 258, 259, 263, 282, 318, 323, 340, 347, 361, 382, 396, 441, 456, 458, 463, 478, 480, 526, 527, 554, 560, 583, 676, 702, 762, 825, 935, 967, 982, 1022, 1064, 1084, 1089, 1090, 1108, 1163, 1166, 1257, 1260, 1275], "permittivity_that_each_adds": null, "other_optical_frequencies_cm-1": [97, 130, 151, 207, 231, 286, 340, 355, 422, 484, 508, 559, 677, 762, 1004, 1064, 1128, 1285], "highest_polar_longitudinal_frequency_cm-1": 1362}, "ground_state": {"method": "r²SCAN", "program": "dft", "energy_above_hull_meV_per_atom": 9, "magnetic_order": "none"}, "notes_on_the_results": {"notes": ["The static permittivity is too unsure to count as a result. It rests on a polar vibration so soft, at 44 cm⁻¹, that a small error in the forces would change it by more than a fifth. As calculated, the static permittivity would be 7.90 along a, 8.72 along b and 81.0 along c, with a mean of 32.5. The lowest vibration that adds 0.1 or more is at 33 cm⁻¹ (kinetic energy 84% O and 10% P). The polar vibrations' mean frequency, weighted by what each adds and taken over inverse squares, is only roughly 47 cm⁻¹.", "The lowest optical vibration's kinetic energy is 92% O, and the highest one's 58% O and 42% P.", "The lowest vibration at Γ, at 22 cm⁻¹, is too near zero to tell whether the crystal would distort.", "The stiffness against its softest strain is too small, or too uncertain, to tell whether the structure is mechanically stable.", "The remaining notes are on the crystal's structure and ground state.", "An estimate puts this formula's other structure higher. It rests on a stored DFT result in the DFT code's r²SCAN+rVV10, shifted by a fit to the scale of the DFT code's r²SCAN. Only the shift depends on a structure that a learned potential relaxed."]}, "run_times": {"this_property": ["r²SCAN DFPT Γ-point phonons, permittivity and Born charges with their ground state (26 atoms, 32 k-points, further k-points of its own for the field's response): 86 s on 16 vCPUs (Intel Xeon)."]}}